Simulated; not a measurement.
{"formula": "Fr2TlZrOF5", "space_group": "I4mm", "property": "orbital make-up of the electronic states", "method": {"name": "r²SCAN, with Löwdin's projections of the states", "program": "our DFT code", "known_error": "In our tests on 61 crystals, our DFT code and VASP agreed within 0.05 eV on a centre and 1 point on a share nine times in ten, but another choice of orbitals often changes a share by 10 to 60% of itself, and typically moves a centre by 0.1 eV, or by 0.3 for an early metal's d and 0.7 for a metal's p."}, "notes": ["Our DFT code projects the states on free atoms' orbitals, made orthogonal by Löwdin's method, and our own script averages over energy, so counts and shares are approximate.", "A shell's centre is the mean energy of the middle 80% of its filled states, over all its element's atoms, and its marks are the means around their 10% and 90% points. Its count includes its share of the bonds, so a formally empty shell has one too.", "What a shell has below the lowest energy that is counted, as in the 2s bands of N, O and F, is left out, so its count can be short.", "Energies are from the valence-band top, and states are counted down to −12 eV, or −17 for Tl 6s. A shell may have gaps between its marks, so its centre is a mean and needn't be a level. Weight in a distant band can pull a mark far out, and the centre too.", "The shares of the highest filled and the lowest empty state are means over any states that are degenerate with them. Those within 0.3 eV can differ, since a flatter band nearby can outweigh that state.", "The rest of the states lies in shells that aren't named, such as most elements' outer s, or in no orbital, as between the atoms. Most metals' empty p shells aren't projected on, so their neighbours' counts and shares take in part of that weight.", "These states are calculated without spin–orbit coupling, which would split Tl 6p.", "The remaining notes are on the crystal's structure and ground state.", "Nearly all the compounds of Fr from which the hull is built are copies of like elements' compounds, so a missing competing phase is likelier than usual.", "The gap of a halide in r²SCAN is typically 25 to 35% too narrow, by our tests.", "With spin–orbit coupling a gap in r²SCAN is usually too narrow, so it needn't be nearer the real one than the gap without."], "values": {"filled_shells": {"Tl 6s": {"electrons_per_atom": 1.9, "centre_eV": -2.65, "lower_mark_eV": -5.6, "upper_mark_eV": -0.2}, "Tl 6p": {"electrons_per_atom": 0.5, "centre_eV": -3.74, "lower_mark_eV": -6.2, "upper_mark_eV": -0.3}, "Zr 4d": {"electrons_per_atom": 1.7, "centre_eV": -3.6, "lower_mark_eV": -5.6, "upper_mark_eV": -0.8}, "O 2p": {"electrons_per_atom": 4.9, "centre_eV": -1.0, "lower_mark_eV": -2.9, "upper_mark_eV": -0.3}, "F 2p": {"electrons_per_atom": 5.6, "centre_eV": -3.6, "lower_mark_eV": -5.0, "upper_mark_eV": -2.4}}, "shares_within_0.3_eV_of_the_valence_band_top_percent": {"O 2p": 42, "Tl 6s": 27, "F 2p": 17, "Tl 6p": 4, "Zr 4d": 4, "the rest": 6}, "shares_within_0.3_eV_of_the_conduction_band_bottom_percent": {"Tl 6p": 50, "Zr 4d": 18, "F 2p": 4, "Tl 6s": 1, "the rest": 27}, "shares_of_the_highest_filled_state_percent": {"O 2p": 41, "Tl 6s": 28, "F 2p": 20, "Tl 6p": 4, "Zr 4d": 3, "the rest": 5}, "shares_of_the_lowest_empty_state_percent": {"Tl 6p": 55, "Zr 4d": 7, "F 2p": 2, "Tl 6s": 1, "O 2p": 1, "the rest": 33}}, "structure": {"cell": {"a": 6.786, "c": 9.494}, "sites": [["Fr", "4b", 0, 0.5, 0], ["Tl", "2a", 0, 0, 0.23], ["Zr", "2a", 0, 0, 0.7671], ["O", "2a", 0, 0, 0.9666], ["F", "2a", 0, 0, 0.5411], ["F", "8c", 0.2141, 0.2141, 0.7444]], "relaxed_in": "r²SCAN", "starting_structure": "a guess, made by putting other elements into another crystal's structure, with its cell estimated from like compounds, by learned potentials and a fit to DFT's volumes"}, "ground_state": {"method": "r²SCAN", "program": "our DFT code", "energy_above_hull_meV_per_atom": 16, "magnetic_order": "none"}, "run_times": {"this_property": ["Our DFT code, r²SCAN single point with density of states (10 atoms, 6×6×6 k-mesh, 12×12×12 k-mesh for the density of states): 21 s on 16 vCPUs (AMD EPYC)."]}}